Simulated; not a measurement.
{"formula": "CuMn3Cr8Se16", "space_group": "R3m", "property": "orbital make-up of the electronic states", "method": {"name": "r²SCAN, with Löwdin's projections of the states", "program": "our DFT code", "known_error": "In our tests on 61 crystals, our DFT code and VASP agreed within 0.05 eV on a centre and 1 point on a share nine times in ten, but another choice of orbitals often changes a share by 10 to 60% of itself, and typically moves a centre by 0.1 eV, or by 0.3 for an early metal's d and 0.7 for a metal's p."}, "notes": ["Our DFT code projects the states on free atoms' orbitals, made orthogonal by Löwdin's method, and our own script averages over energy, so counts and shares are approximate.", "A shell's centre is the mean energy of the middle 80% of its filled states, over all its element's atoms, and its marks are the means around their 10% and 90% points. Its count includes its share of the bonds, so a formally empty shell has one too.", "Energies are from the Fermi level, and states are counted down to −12 eV, or −17 for Cr 3d and Se 4p. A shell may have gaps between its marks, so its centre is a mean and needn't be a level. Weight in a distant band can pull a mark far out, and the centre too.", "Densities of states are of both spins, and are converged to about 5%, except beside narrow peaks and in dips. Those at the Fermi level are averaged over about 0.1 eV, so beside a steep edge they take in its tail.", "The rest of the states lies in shells that aren't named, such as most elements' outer s, or in no orbital, as between the atoms. Most metals' empty p shells aren't projected on, so their neighbours' counts and shares take in part of that weight.", "These states are calculated without spin–orbit coupling, which would split Se 4p.", "The remaining notes are on the crystal's structure and ground state.", "Without a U, r²SCAN can turn an insulating sulfide or selenide with moments into a metal, as r²SCAN did GaV₄S₈ in our tests, though most such metals had no gap in HSE06 either.", "r²SCAN can give a metal moments that are too large, or that the real one lacks, and can choose the wrong order."], "caution": "The crystal's structure or ground state is in some doubt; see the notes after the results.", "structure": {"cell": {"a": 7.49, "c": 36.616}, "sites": [["Cu", "3a", 0, 0, 0.0001], ["Mn", "3a", 0, 0, 0.1249], ["Mn", "3a", 0, 0, 0.4996], ["Mn", "3a", 0, 0, 0.6246], ["Cr", "3a", 0, 0, 0.3139], ["Cr", "3a", 0, 0, 0.812], ["Cr", "9b", 0.1654, 0.8346, 0.3944], ["Cr", "9b", 0.1654, 0.8346, 0.8967], ["Se", "3a", 0, 0, 0.1931], ["Se", "3a", 0, 0, 0.4316], ["Se", "3a", 0, 0, 0.6921], ["Se", "3a", 0, 0, 0.934], ["Se", "9b", 0.1526, 0.8474, 0.2696], ["Se", "9b", 0.1529, 0.8471, 0.7684], ["Se", "9b", 0.1767, 0.8233, 0.0218], ["Se", "9b", 0.1807, 0.8193, 0.5227]], "relaxed_in": "r²SCAN", "starting_structure": "a guess, made by putting other elements into another crystal's structure, and relaxing or resizing it with learned potentials"}, "values": {"filled_shells": {"Cu 3d": {"electrons_per_atom": 9.7, "centre_eV": -1.9, "lower_mark_eV": -3.4, "upper_mark_eV": -0.8}, "Mn 3d": {"electrons_per_atom": 5.3, "centre_eV": -3.43, "lower_mark_eV": -4.6, "upper_mark_eV": -1.8}, "Cr 3d": {"electrons_per_atom": 4.7, "centre_eV": -2.31, "lower_mark_eV": -4.8, "upper_mark_eV": -1.1}, "Se 4p": {"electrons_per_atom": 4.7, "centre_eV": -3.12, "lower_mark_eV": -5.1, "upper_mark_eV": -1.1}}, "states_at_the_fermi_level_per_eV_per_atom": 0.17, "mean_states_per_eV_per_atom_in_ranges_from_the_fermi_level": {"−1.5 to 0 eV": 0.58, "−0.3 to 0 eV": 0.25, "0 to 0.3 eV": 0.12, "0 to 1.5 eV": 0.15}, "shares_at_the_fermi_level_percent": {"Se 4p": 70, "Cr 3d": 13, "Cu 3d": 8, "Mn 3d": 6, "the rest": 4}, "states_at_the_fermi_level_per_eV_per_atom_of_its_element": {"Cu 3d": 0.38, "Mn 3d": 0.089, "Cr 3d": 0.076, "Se 4p": 0.21}}, "ground_state": {"method": "r²SCAN", "program": "our DFT code", "energy_above_hull_meV_per_atom": 0, "magnetic_order": "ferromagnetic"}, "notes_on_the_results": {"notes": ["Within 1.5 eV of the Fermi level the density of states, per eV and atom and averaged over about 0.1 eV, is highest (1.56) at the lower end of that range. Unaveraged, it is under 0.002, as in a gap or a very light band, from about +0.33 to +0.83 eV.", "The remaining notes are on the crystal's structure and ground state.", "The Mn ions lie on a symmetry axis and, by a rough count from the net moment, may have their d level partly filled, and no run started from a Jahn–Teller distortion that alternates from ion to ion. So r²SCAN could have missed a gap that needs such a distortion, or an order of the orbitals or charges.", "The ground state's Fermi level lies about 0.3 eV below a gap of about 0.5 eV, with 1 hole between them for every 28 atoms."]}, "run_times": {"this_property": ["Our DFT code, r²SCAN single point with density of states (28 atoms, 6×6×6 k-mesh, 11×11×11 k-mesh for the density of states, spin-polarised): 14 min on 16 vCPUs (AMD EPYC)."]}}